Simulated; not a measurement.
{"material": "R-3m Sr₃V₂O₈(0001) on P6₃mc BeO(0001)A", "family": "junctions of semiconductors and insulators", "design": {"substrate": "BeO", "film": "Sr3V2O8", "fit": 1}, "method": "One abrupt interface between two stoichiometric slabs in vacuum, at 0 K, with the film strained to the substrate. Indices are on the axes of each space group's standard setting. Each crystal was relaxed beforehand in r²SCAN+rVV10 in VASP. The learned potential PET-MAD ranked its faces and endings, and with D3 chose the arrangement, and but for magnetic metals and some other magnets set the film's thinning and inner displacements and each slab's far face, which DFT holds as they are. r²SCAN+rVV10 in our DFT code (PAW, 480 eV, dipole correction) relaxed up to 6 Å on each side of the interface, and the same atoms of each slab alone, for up to three pairs of endings. The values are those of the pair with the highest work of separation less the cost of its two cuts, which is the potential's less what the bare slabs gain in DFT. Band edges are those of the unstrained bulk crystals in HSE06, plus any spin–orbit shift from r²SCAN in VASP, lined up by the atoms' potentials in each slab's middle, and followed to the interface along any field there.", "check_against_measurements": {"summary": "The valence offsets were compared with published measurements on 103 pairs, whatever face was measured, and the conduction offsets on 40, many of them derived from measured gaps. They were 0.91 and 0.93 eV off (root mean square). Half of the valence offsets were within 0.38 eV, but 19 missed by over 1 eV, and the worst by 3.9 eV. Sorted afterwards, those with a face that is said to be made neutral by a partly filled plane, or with a warning of a field, did no better than predicting no change, and those with a gap of over 6 eV were about 1.2 eV off. The work and the dipole are unchecked. About a fifth of the library was added after this comparison: most of its magnets, ordered alloys and semimetals, every crystal of over 24 atoms, and those with Pr, Nd or a noble gas.", "properties": {"valence offset": {"bar": "missed, with a mean error in a change of 0.92 eV, against a bar of 0.35 and 1.76 for predicting no change", "least_change_taken_as_resolved": "0.95 eV"}, "conduction offset": {"bar": "missed, with a mean error in a change of 0.70 eV, against a bar of 0.35 and 1.42 for predicting no change", "least_change_taken_as_resolved": "0.95 eV"}}}, "known_limit": "Our DFT code often warns that a k-mesh, which is shifted off Γ, lacks the crystal's symmetry. For 107 bulk crystals with that warning, the HSE06 gaps were within 0.1 eV of VASP's. Its effect on the slabs is untested.", "warnings": ["Nothing tests how far the two crystals would react in time, or whether this interface could be grown. Other faces, endings or oxygen contents can give very different values."], "caution": "Some of these results are doubtful; see the notes after them.", "substrate": {"formula": "BeO", "space_group": "P6_3mc", "lattice_lengths_A": [2.689, 2.689, 4.366], "face": "(0001)A", "cells_in_the_ending": 4, "outer_planes_before_relaxing": "Be₃, O₄ at 0.5 Å, Be₄ at 2.2 Å, O₄ at 2.7 Å", "on_the_relaxed_bare_face": "each element's outermost atom lies at a depth of 0.0 Å for Be and 0.2 Å for O", "hse06_gap_eV": 9.59, "r2scan_rvv10_gap_without_spin_orbit_coupling_eV": 8.51, "spin_orbit_coupling_included": false, "bare_ionisation_energy_eV": 7.41, "bare_electron_affinity_eV": -2.18}, "film": {"formula": "Sr3V2O8", "space_group": "R-3m", "lattice_lengths_A": [5.579, 5.579, 20.135], "face": "(0001)", "cells_in_the_ending": 1, "outer_planes_before_relaxing": "Sr, O₃ at 0.6 Å, V at 1.2 Å, SrO at 2.5 Å", "on_the_relaxed_bare_face": "each element's outermost atom lies at a depth of 0.0 Å for Sr, 0.3 Å for O and 1.0 Å for V", "note": "The lattice lengths are the unstrained crystal's, and the bare levels the strained film's.", "hse06_gap_eV": 5.23, "r2scan_rvv10_gap_without_spin_orbit_coupling_eV": 4.06, "spin_orbit_coupling_included": true, "bare_ionisation_energy_eV": 5.2, "bare_electron_affinity_eV": -0.03}, "fit": "1 cell of Sr₃V₂O₈(0001) on 4 of BeO(0001)A, with [2-1-10] along [11-20], in 25.0 Å² and 111 atoms; the film is strained by −3.6% and −3.6% in the plane and +2.6% along its normal", "values": {"valence_offset_eV": -0.94, "conduction_offset_eV": -5.3, "work_of_separation_J_per_m2": 2.35, "shortest_distance_across_A": 1.84, "interface_dipole_eV": -3.15, "alignment": "staggered (type II), with the lower conduction edge in Sr₃V₂O₈ and the higher valence edge in BeO"}, "standard_errors": {"valence_offset_eV": 0.22, "conduction_offset_eV": 0.22, "interface_dipole_eV": 0.22}, "definitions": {"valence_offset_eV": "The film's valence edge less the substrate's.", "conduction_offset_eV": "The film's conduction edge less the substrate's.", "work_of_separation_J_per_m2": "The energy to part the interface into two relaxed slabs, with the film still strained.", "shortest_distance_across_A": "The shortest distance between an atom of the substrate and one of the film.", "interface_dipole_eV": "How far joining raises the film's levels against the substrate's, from where a common vacuum level puts them.", "standard_errors": "Rough allowances for tied endings, a field in a slab, charge in r²SCAN's bands or a semimetal's gap on the k-mesh. They aren't statistical, and leave out the method's own error."}, "search": ["the learned potential PET-MAD, with D3's dispersion, relaxed 32 placings of 2 pairs of endings, and has a work of separation of 2.44 J/m² for this one", "BeO(0001)A is made neutral by a partly filled outer plane, and ends, before relaxing and in 4 cells of its face, in Be₃, O₄ at 0.5 Å, Be₄ at 2.2 Å, O₄ at 2.7 Å", "Sr₃V₂O₈ ends, before relaxing and in one cell of its face, in Sr, O₃ at 0.6 Å, V at 1.2 Å, SrO at 2.5 Å"], "other_endings": [], "bonding": "shortest distance across 1.84 Å (O–Be, the film's atom first); contacts within 1.17 times their covalent radii and 0.7 Å of both atoms' shortest: O–Be 8.0 per nm² at 1.84–1.85 Å, Sr–O 12.0 per nm² at 2.39 Å", "structure": {"cell_A": [[5.377, 0.0, 0.0], [-2.689, 4.657, 0.0], [0.0, 0.0, 51.84]], "symbols": "Be O O O O Be Be Be Be O O O O Be Be Be Be O O O O Be Be Be Be O O O O Be Be Be Be O O O O Be Be Be Be O O O O Be Be Be Be O O O O Be Be Be Be O O O O Be Be Be Be O O O O Be Be Be Sr O O O V O Sr O V O O O Sr Sr O O O V O Sr O V O O O Sr Sr O O O V O Sr O V O O O Sr", "substrate_atoms": 72, "positions_from_the_learned_potential_A": [[-1.34, 2.33, 6.54], [4.03, 0.87, 7.11], [2.77, 3.06, 7.11], [1.34, 0.78, 7.27], [-0.08, 3.06, 7.11], [1.34, 3.88, 7.5], [2.6, 1.5, 7.76], [-1.34, 3.99, 7.76], [0.09, 1.5, 7.76], [1.34, 3.88, 9.25], [2.69, 1.55, 9.37], [-1.35, 3.88, 9.37], [-0.0, 1.55, 9.37], [4.03, 0.77, 9.87], [2.68, 3.11, 9.87], [1.34, 0.78, 9.91], [0.01, 3.11, 9.87], [4.03, 0.78, 11.52], [2.69, 3.1, 11.52], [1.34, 0.78, 11.52], [-0.0, 3.1, 11.52], [1.34, 3.88, 12.06], [2.69, 1.55, 12.06], [-1.34, 3.88, 12.06], [-0.0, 1.55, 12.06], [1.34, 3.88, 13.71], [2.69, 1.55, 13.71], [-1.34, 3.88, 13.71], [-0.0, 1.55, 13.71], [4.03, 0.78, 14.24], [2.69, 3.1, 14.24], [1.34, 0.78, 14.24], [-0.0, 3.1, 14.24], [4.03, 0.78, 15.89], [2.69, 3.1, 15.89], [1.34, 0.78, 15.89], [-0.0, 3.1, 15.89], [1.34, 3.88, 16.42], [2.69, 1.55, 16.42], [-1.34, 3.88, 16.42], [-0.0, 1.55, 16.42], [1.34, 3.88, 18.07], [2.69, 1.55, 18.07], [-1.34, 3.88, 18.07], [-0.0, 1.55, 18.07], [4.03, 0.78, 18.61], [2.69, 3.1, 18.61], [1.34, 0.78, 18.61], [-0.0, 3.1, 18.61], [4.03, 0.78, 20.26], [2.69, 3.1, 20.26], [1.34, 0.78, 20.26], [-0.0, 3.1, 20.26], [1.34, 3.88, 20.79], [2.69, 1.55, 20.79], [-1.34, 3.88, 20.79], [-0.0, 1.55, 20.79], [1.34, 3.88, 22.42], [2.69, 1.55, 22.42], [-1.34, 3.88, 22.42], [0.0, 1.55, 22.43], [4.03, 0.76, 22.98], [2.68, 3.11, 22.98], [1.35, 0.77, 22.93], [0.01, 3.11, 22.98], [4.03, 0.84, 24.59], [2.74, 3.07, 24.59], [1.34, 0.77, 24.62], [-0.05, 3.07, 24.59], [2.73, 1.57, 25.0], [-1.34, 3.83, 25.0], [-0.04, 1.57, 24.98], [-1.32, 2.32, 45.3], [2.81, 0.14, 44.87], [1.18, 2.32, 44.85], [-2.58, 4.48, 44.84], [1.37, 0.76, 44.23], [-1.29, 2.31, 42.97], [1.35, 3.87, 42.8], [1.41, 0.76, 42.51], [-1.32, 2.31, 41.27], [2.67, 3.07, 40.66], [4.1, 0.74, 40.65], [0.02, 3.14, 40.64], [1.37, 0.76, 40.08], [1.37, 3.87, 38.58], [0.12, 1.67, 37.99], [-1.48, 3.88, 37.99], [2.78, 1.39, 37.99], [-1.32, 2.31, 37.36], [1.37, 3.87, 36.12], [1.37, 0.76, 35.88], [-1.32, 2.32, 35.65], [1.37, 3.87, 34.41], [-0.06, 4.52, 33.78], [1.52, 2.3, 33.78], [-0.04, 0.12, 33.78], [-1.32, 2.31, 33.19], [1.37, 0.76, 31.69], [2.76, 3.15, 31.15], [3.97, 0.8, 31.06], [0.03, 3.01, 31.07], [1.37, 3.86, 30.49], [1.44, 0.69, 29.21], [3.98, 2.37, 28.98], [1.48, 3.78, 28.8], [1.36, 0.77, 27.52], [-0.01, 1.56, 26.9], [-1.34, 3.87, 26.83], [2.7, 1.55, 26.84], [1.35, 3.88, 26.35]], "relaxed_positions_A": [[-1.34, 2.33, 6.54], [4.03, 0.87, 7.11], [2.77, 3.06, 7.11], [1.34, 0.78, 7.27], [-0.08, 3.06, 7.11], [1.34, 3.88, 7.5], [2.6, 1.5, 7.76], [-1.34, 3.99, 7.76], [0.09, 1.5, 7.76], [1.34, 3.88, 9.25], [2.69, 1.55, 9.37], [-1.35, 3.88, 9.37], [-0.0, 1.55, 9.37], [4.03, 0.77, 9.87], [2.68, 3.11, 9.87], [1.34, 0.78, 9.91], [0.01, 3.11, 9.87], [4.03, 0.78, 11.52], [2.69, 3.1, 11.52], [1.34, 0.78, 11.52], [0.0, 3.1, 11.52], [1.34, 3.88, 12.06], [2.69, 1.55, 12.06], [-1.34, 3.88, 12.06], [0.0, 1.55, 12.06], [1.34, 3.88, 13.71], [2.69, 1.55, 13.71], [-1.34, 3.88, 13.71], [0.0, 1.55, 13.71], [4.03, 0.78, 14.24], [2.69, 3.1, 14.24], [1.34, 0.78, 14.24], [0.0, 3.1, 14.24], [4.03, 0.78, 15.89], [2.69, 3.1, 15.89], [1.34, 0.78, 15.89], [0.0, 3.1, 15.89], [1.34, 3.88, 16.42], [2.69, 1.55, 16.42], [-1.34, 3.88, 16.42], [0.0, 1.55, 16.42], [1.34, 3.88, 18.07], [2.69, 1.55, 18.07], [-1.34, 3.88, 18.07], [0.0, 1.55, 18.07], [4.03, 0.78, 18.61], [2.69, 3.1, 18.61], [1.34, 0.78, 18.61], [0.0, 3.1, 18.61], [4.03, 0.78, 20.26], [2.69, 3.1, 20.26], [1.34, 0.78, 20.26], [0.0, 3.1, 20.26], [1.34, 3.88, 20.79], [2.69, 1.55, 20.79], [-1.34, 3.88, 20.79], [0.0, 1.55, 20.79], [1.34, 3.88, 22.43], [2.68, 1.55, 22.43], [-1.34, 3.89, 22.43], [0.0, 1.55, 22.43], [4.03, 0.76, 22.98], [2.68, 3.11, 22.99], [1.35, 0.78, 22.93], [0.01, 3.11, 22.98], [4.03, 0.84, 24.6], [2.74, 3.07, 24.6], [1.34, 0.78, 24.63], [-0.05, 3.07, 24.6], [2.73, 1.58, 25.01], [-1.34, 3.83, 25.01], [-0.04, 1.57, 24.99], [-1.32, 2.32, 45.29], [2.81, 0.14, 44.87], [1.18, 2.32, 44.85], [-2.58, 4.48, 44.83], [1.37, 0.76, 44.22], [-1.3, 2.31, 42.97], [1.35, 3.87, 42.79], [1.4, 0.76, 42.5], [-1.32, 2.31, 41.26], [2.67, 3.07, 40.65], [4.1, 0.74, 40.65], [0.02, 3.14, 40.64], [1.37, 0.76, 40.08], [1.37, 3.87, 38.57], [0.12, 1.67, 37.99], [-1.48, 3.88, 37.99], [2.78, 1.39, 37.98], [-1.32, 2.31, 37.35], [1.37, 3.87, 36.12], [1.37, 0.76, 35.88], [-1.32, 2.32, 35.64], [1.37, 3.87, 34.41], [-0.06, 4.52, 33.77], [1.52, 2.3, 33.78], [-0.04, 0.12, 33.77], [-1.32, 2.31, 33.19], [1.37, 0.76, 31.68], [2.76, 3.16, 31.17], [3.96, 0.8, 31.08], [0.03, 3.0, 31.1], [1.37, 3.86, 30.51], [1.44, 0.69, 29.22], [3.98, 2.37, 28.99], [1.47, 3.79, 28.82], [1.36, 0.77, 27.53], [-0.02, 1.56, 26.92], [-1.34, 3.87, 26.85], [2.7, 1.55, 26.86], [1.35, 3.88, 26.37]], "largest_force_eV_per_A": 0.069}, "notes_on_the_results": {"warnings": ["The slab of BeO carries a field, by which its levels are put 1.46 eV higher at the interface than in its middle. The values are less sure for that.", "Alone, the slab of BeO has states deep in its gap, as a face that isn't fully reconstructed does. Its bare levels, the dipole and the work may therefore be far from a real surface's, and so may the line-up where the crystals hardly bond."]}, "run_times": ["structure search with the learned potential PET-MAD and D3 (111 atoms): 364 s on 16 vCPUs (AMD EPYC).", "r²SCAN+rVV10 potentials and edges of a bulk crystal in our DFT code, 2 runs (4 to 13 atoms): 3 to 11 s each on 16 vCPUs (AMD EPYC).", "HSE06 band edges of a bulk crystal in our DFT code, 2 runs (4 to 13 atoms): 4 to 22 s each on 16 vCPUs (AMD EPYC).", "r²SCAN+rVV10 relaxation of a slab in our DFT code, 3 runs (39 to 111 atoms): 49 to 192 s each on 16 vCPUs (AMD EPYC, Intel Xeon).", "r²SCAN+rVV10 single point of a slab in our DFT code, 3 runs (39 to 111 atoms): 34 to 91 s each on 16 vCPUs (AMD EPYC, Intel Xeon)."]}